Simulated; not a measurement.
{"step": "AlBr2I* → AlBr2* + I*", "face": "Al₃Ta(110)", "method": "r²SCAN+rVV10 single points in two plane-wave PAW programs, our DFT code and VASP 6.6.1 (at 600 eV, mostly on its GW or hard potentials, with real-space projectors and from a rough start in RPBE), on a saddle and the minima on its two sides, as rev-vdW-DF2 made them from a learned potential's path. They share the slab of 84 atoms, the k-mesh and the smearing. Both values are without spin, so that they can be compared. rev-vdW-DF2 found no moment at the saddle, though r²SCAN may have a lower, magnetic state. The minima needn't be the lowest states of the reactants and products, and a star marks what is adsorbed. This tests the programs, and says nothing of the functional's own error.", "bonded": {"before": "Al to 4 Al and 1 Ta; Br to 1 Al (×2); I to 1 Al", "top": "Al to 4 Al and 1 Ta; Br to 1 Al (×2); I to 1 Al", "after": "Al to 4 Al and 1 Ta; Br to 1 Al (×2); I to 2 Al"}, "top_above_the_minimum_before_it_eV": {"our DFT code": 0.356, "VASP": 0.346, "difference": "0.010 eV, 2.8% of their mean size"}, "top_above_the_minimum_after_it_eV": {"our DFT code": 0.159, "VASP": 0.155, "difference": "0.004 eV, 2.5% of their mean size"}, "run_times": ["r²SCAN+rVV10 single point on a slab in our DFT code, with a search for lower electronic states, 3 runs (88 atoms): 138 to 153 s each on 16 vCPUs (AMD EPYC)."]}